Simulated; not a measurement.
{"formula": "Lu2Rh2O7", "space_group": "Fd-3m", "property": "orbital make-up of the electronic states", "method": {"name": "r²SCAN, with Löwdin's projections of the states", "program": "our DFT code", "known_error": "In our tests on 61 crystals, our DFT code and VASP agreed within 0.05 eV on a centre and 1 point on a share nine times in ten, but another choice of orbitals often changes a share by 10 to 60% of itself, and typically moves a centre by 0.1 eV, or by 0.3 for an early metal's d and 0.7 for a metal's p."}, "notes": ["Our DFT code projects the states on free atoms' orbitals, made orthogonal by Löwdin's method, and our own script averages over energy, so counts and shares are approximate.", "A shell's centre is the mean energy of the middle 80% of its filled states, over all its element's atoms, and its marks are the means around their 10% and 90% points. Its count includes its share of the bonds, so a formally empty shell has one too.", "What a shell has below the lowest energy that is counted, as in the 2s bands of N, O and F, is left out, so its count can be short.", "Energies are from the Fermi level, and states are counted down to −12 eV. A shell may have gaps between its marks, so its centre is a mean and needn't be a level. Weight in a distant band can pull a mark far out, and the centre too.", "Densities of states are of both spins, and are converged to about 5%, except beside narrow peaks and in dips. Those at the Fermi level are averaged over about 0.1 eV, so beside a steep edge they take in its tail.", "The rest of the states lies in shells that aren't named, such as most elements' outer s, or in no orbital, as between the atoms. Most metals' empty p shells aren't projected on, so their neighbours' counts and shares take in part of that weight.", "The d shell of Lu is wide enough to take in part of the neighbours' states, so its weight in the filled states and at the Fermi level can be too high.", "r²SCAN puts Lu's filled 4f levels too high, so their centre is too shallow.", "These states are calculated without spin–orbit coupling, which would split Lu 4f.", "The remaining notes are on the crystal's structure and ground state.", "Without a U, r²SCAN can turn an insulating oxide or halide with moments into a metal.", "r²SCAN can give a metal moments that are too large, or that the real one lacks, and can choose the wrong order."], "caution": "The crystal's structure or ground state is in some doubt; see the notes after the results.", "values": {"filled_shells": {"Lu 5d": {"electrons_per_atom": 1.1, "centre_eV": -4.15, "lower_mark_eV": -6.2, "upper_mark_eV": -1.6}, "Lu 4f": {"electrons_per_atom": 14.0, "centre_eV": -3.03, "lower_mark_eV": -3.5, "upper_mark_eV": -2.6}, "Rh 4d": {"electrons_per_atom": 6.9, "centre_eV": -3.15, "lower_mark_eV": -6.6, "upper_mark_eV": -0.4}, "O 2p": {"electrons_per_atom": 4.9, "centre_eV": -3.72, "lower_mark_eV": -6.3, "upper_mark_eV": -1.3}}, "states_at_the_fermi_level_per_eV_per_atom": 0.25, "mean_states_per_eV_per_atom_in_ranges_from_the_fermi_level": {"−1.5 to 0 eV": 0.62, "−0.3 to 0 eV": 0.32, "0 to 0.3 eV": 0.19, "0 to 1.5 eV": 0.12}, "shares_at_the_fermi_level_percent": {"Rh 4d": 61, "O 2p": 34, "Lu 5d": 2, "the rest": 2}, "states_at_the_fermi_level_per_eV_per_atom_of_its_element": {"Lu 5d": 0.034, "Lu 4f": 0.004, "Rh 4d": 0.84, "O 2p": 0.14}}, "structure": {"origin_choice": 2, "cell": {"a": 10.015}, "sites": [["Lu", "16c", 0, 0, 0], ["Rh", "16d", 0.5, 0.5, 0.5], ["O", "8a", 0.125, 0.125, 0.125], ["O", "48f", 0.4119, 0.125, 0.125]], "relaxed_in": "r²SCAN", "starting_structure": "a guess, made by putting other elements into another crystal's structure, and relaxing or resizing it with learned potentials"}, "ground_state": {"method": "r²SCAN", "program": "our DFT code", "energy_above_hull_meV_per_atom": 0, "magnetic_order": "ferromagnetic"}, "notes_on_the_results": {"notes": ["Within 1.5 eV of the Fermi level the density of states, per eV and atom and averaged over about 0.1 eV, is highest (0.98) at −0.55 eV. It stays above half of that from −1.13 to −0.28 eV. Within 1.5 eV of the Fermi level it is lowest (0.000) at +1.35 eV.", "The remaining notes are on the crystal's structure and ground state.", "The Rh ions lie on a symmetry axis and, by a rough count from the net moment, may have their d level partly filled, and no run started from a Jahn–Teller distortion that alternates from ion to ion. So r²SCAN could have missed a gap that needs such a distortion, or an order of the orbitals or charges.", "The ground state leaves out spin–orbit coupling, which is strong on Rh, and can change or remove the moments, and with them the order and any gap."]}, "run_times": {"this_property": ["Our DFT code, r²SCAN single point with density of states (22 atoms, 6×6×6 k-mesh, 12×12×12 k-mesh for the density of states, spin-polarised): 70 s on 16 vCPUs (Intel Xeon)."]}}